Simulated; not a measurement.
{"formula": "La2Au3Sn6", "space_group": "Cmcm", "property": "Bader charges", "method": {"name": "r²SCAN, with Bader's analysis of the density", "program": "our DFT code", "known_error": "In our tests on over 100 crystals, our DFT code's and VASP's mean charges of an element differed by 0.01 e in the median, and by about 0.3 e at most, in perchlorates, where our DFT code's match a calculation with all the electrons."}, "notes": ["Sites are numbered by element in the order of the structure's list, and are given only where an element's atoms differ by 0.05 e or more.", "A Bader charge is not an oxidation state: in a salt it's usually smaller, and in an alloy it also counts how the atoms share the space.", "Our own script averages the atoms' charges, and gives any maximum of the density on a bond between two like atoms of a non-metal or metalloid to those atoms.", "Electrons between the atoms, as in an electride, count as an atom's unless the density has a maximum there.", "The values leave out spin–orbit coupling."], "structure": {"cell": {"a": 6.577, "b": 26.308, "c": 6.543}, "sites": [["La", "4c", 0, 0.0944, 0.25], ["La", "4c", 0, 0.404, 0.25], ["Au", "4c", 0, 0.8489, 0.25], ["Au", "8e", 0.2786, 0, 0], ["Sn", "4c", 0, 0.5694, 0.25], ["Sn", "4c", 0, 0.9517, 0.25], ["Sn", "16h", 0.2264, 0.3043, 0.5237]], "relaxed_in": "r²SCAN", "starting_structure": "a guess, made by putting other elements into another crystal's structure, and relaxing or resizing it with learned potentials"}, "values": {"mean_charges_e": {"La": 1.52, "Au": -0.96, "Sn": -0.03}, "charges_of_unlike_sites_e": {"Au1": -1.07, "Au2": -0.91, "Sn1": -0.16, "Sn2": 0.25, "Sn3": -0.06}, "mean_basin_volumes_Å3": {"La": 23.4, "Au": 24.9, "Sn": 26.9}}, "ground_state": {"method": "r²SCAN", "program": "our DFT code", "energy_above_hull_meV_per_atom": 0, "magnetic_order": "none"}, "run_times": {"this_property": ["Our DFT code, r²SCAN single point with Bader charges (22 atoms, 160 k-points): 29 s on 16 vCPUs (AMD EPYC)."]}}